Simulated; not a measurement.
{"film": "amorphous InGaZnO₄ (cooled at 270 K/ps)", "defect": "an oxygen vacancy", "series": "Oxygen vacancies in amorphous InGaZnO₄ (cooled at 270 K/ps), from site to site", "method": "Plane-wave PAW DFT in our DFT code, at the one k-point (¼, ¼, ¼) and at the film's own fixed lattice. r²SCAN found the structures, with the middle of a smooth cutoff at 330 eV in the searches and then at 540 eV. HSE06, DD-PBE0 and HISS are single points at those structures, at 510 eV. DD-PBE0 has 1/ε∞ = 0.279 of exact exchange, by the film's calculated ε∞, and HISS is a double range-separated hybrid. An even number of electrons was relaxed without spin, and then tested for a lower magnetic state in r²SCAN, but in the hybrids only at saddles with a narrow gap. \"HSE06, relaxed\" is no single point, but has each structure converged again in HSE06. At each charge DFT relaxed starting structures about the site, and for a full shell that stayed there a learned potential proposed more. The lowest form at the site was taken, which needn't be the lowest in the cell. Where hops were searched, it then settled, step by step, into any lower minimum that it reaches with its electrons kept, either over less than 0.2 eV or, if that minimum is no hop away, by a way no higher than its lowest hop. Values are for the settled form unless they say otherwise. A vacancy lies at that O site of the perfect film which is left over when all O are matched to those by the least movement, so it can move while trapped electrons stay on some of the same metals. An ionised one often settles at another site, and its main level then includes that move. Annealing, which wasn't done, would let an ionised one find lower sites and the glass close up further about it, and so raise its levels. A hop moves an O or H by over 1.5 Å to another site, or changes what an H is bonded to. It keeps any trapped electrons at every minimum and saddle on its way, and in r²SCAN has a barrier back of at least 0.15 eV. Its barrier is r²SCAN's highest saddle over the start, with no zero-point energy or correction for images. Where it has several, those within 0.1 eV of that one were tested too, and some lower ones, as where its prefactor is large. Its rate adds the waiting time over any of them that lengthens the wait by a quarter or more in some method. An untested one may still be the slowest. A rate is along that one way, and counts no time in any minimum but the start. A hop's end may fall further. A single hop may be undone, so these aren't the activation energies of diffusion. Climbing-image nudged elastic bands (NEBs) ran towards the likeliest neighbouring minima. A saddle was sought at each hump, and any that converged was relaxed down both sides, until saddles, or NEBs with no hump, joined the two ends, or a few rounds had run. The lowest hops found are given, with each sort of end in turn. Rates are from harmonic transition-state theory with quantum modes and no thermal expansion, times Skodje and Truhlar's tunnelling factor for a parabolic barrier. A prefactor is one saddle's rate divided by exp(−barrier/kT), so it includes the zero-point energy, which the barrier leaves out. Every method's rate has r²SCAN's prefactor, in which any other mode within 15 cm⁻¹ of zero counts as 15. The modes are the whole cell's, at the lower cutoff. Structures and charges are r²SCAN's. In, Ga and Zn count as bonded to O within 2.65, 2.35 and 2.5 Å, and to H within 2.45, 2.2 and 2.25. A bond to O is broken or made if it passes that by 0.15 Å on both sides. Coordinates are in Å from the O, the vacant site, the H or the middle of two H.", "film's_making": "The film is modelled by 8 cubic, periodic and stoichiometric cells of 168 atoms, with no surface and no hydrogen of their own. A learned potential cooled each from a melt, at 270 K/ps from 1,900 to 700 K, at no pressure. r²SCAN relaxed the cells to zero pressure, though a cube keeps a shear stress of about 1 GPa, and aged them: it put a vacancy (neutral, and +2) or a proton at each O, or a hydride beside each metal atom, relaxed, undid that and relaxed again, and kept any form that was over 0.04 eV lower with no O–O or metal–metal bond. A wider search can still find lower ones. A sputtered or ALD film isn't made so, and its structure may differ.", "known_errors": "At 34 sites r²SCAN's search was repeated with twice the effort and another seed. Of their 50 lowest barriers, 37 stayed within 0.05 eV. The rest moved by a median of 24%, and three several-fold, mostly as the defect began in another form. At the full cutoff and with opposite finite differences, 12 hops' r²SCAN prefactors moved by 0.08 of a decade (root mean square; 20%), but the harmonic approximation itself wasn't tested. Converged again in cells eight times as large, in r²SCAN at the lower cutoff, 61 barriers moved by 0.10 eV (root mean square; 12% of their mean), and most where the defect rearranges the film widely. Nine more had saddles whose filled level lay over r²SCAN's conduction edge or within 0.3 eV of it, and at least four of those ionised. Even with their electrons kept at the defect, the nine fell by 25% on average (17% in HSE06 at those structures), and two by over 75%. At the same structures, 31 r²SCAN barriers differed in VASP by 0.05 eV (root mean square; 6%). Against the RPA at the same structures, 36 barriers of defects with H were on average 12% lower in r²SCAN, and 7 to 8% in HSE06 and DD-PBE0, while HISS's scattered by 12%. For 24 of bare vacancies, the root mean square difference was 5% in HSE06 and DD-PBE0, 10% in r²SCAN and 14% in HISS. ", "lab_check": "We found no measured barrier or rate that is known to be this defect's, so these values are unchecked. Models of films' anneals and transistors' drift that were built on like calculations have missed their tests against measurements.", "cell": {"atoms": "In24 Ga24 Zn24 O96", "side_Å": 13.06, "film's_density_g/cm³": 5.75}, "site": "cell 1, site 146 (InGaZn2), an O that was chosen at random, apart from its cell's others", "charges": [{"charge": "+2", "start": {"vacant_O_site_in_the_perfect_film,_which_isn't_the_chosen_one": {"its_metals_(and_how_many_O_each_has)": "Zn at 1.91 Å (5 O), Zn at 2.00 Å (4 O), In at 2.12 Å (5 O), In at 2.25 Å (5 O)", "Bader_charge_e": -1.28, "electron's_potential_energy_over_the_mean_at_O_eV": -0.23}}, "search": "19 relaxations at neighbouring places, 33 NEBs and 28 saddles", "hops": [{"hop": "the vacancy moves", "saddles_on_the_way": 3, "at_the_highest": "a rearrangement on the way", "film's_change": {"furthest_move": "O by 1.60 Å", "move_over_0.5_Å": "5 O, 4 Zn and 1 In", "bonds_broken": "1 In–O and 4 Zn–O", "bonds_made": "1 In–O, 1 Ga–O and 4 Zn–O"}, "saddle": {"its_unstable_mode_moves_most": "Zn", "moving_O's_metals": "Zn at 1.94 Å (4 O), Zn at 2.05 Å (4 O), In at 2.06 Å (5 O)", "atoms_within_3.5_Å_of_the_moving_O_xyz": "O 0.00 0.00 0.00; Zn -1.55 -0.09 1.16; Zn 0.06 0.28 -2.03; In 0.38 -2.02 0.16; Zn 2.05 -0.13 1.86; O -1.40 -2.27 1.41; O 1.96 0.67 -2.24; O -1.68 -0.29 -2.62; O 0.35 -2.68 -1.77; O 1.79 -2.11 1.71; O -3.32 0.04 0.28; Zn -2.91 0.72 -1.46; O 1.12 0.85 3.15; O -1.81 0.55 2.93", "imaginary_wavenumber_cm⁻¹": 71}, "end": {"metals_about_the_emptied_site": "InGaZn"}, "end_over_the_start_eV": {"r²SCAN": -0.3, "HSE06": -0.34, "DD-PBE0": -0.35, "HISS": -0.42, "HSE06, relaxed": -0.33}, "barrier_eV": {"r²SCAN": 0.3, "HSE06": 0.34, "DD-PBE0": 0.36, "HISS": 0.42, "HSE06, relaxed": 0.34}, "barrier's_range_across_methods": {"eV": 0.12, "percent_of_their_mean": 35}, "zero-point_change_eV": -0.02, "other_saddles_that_slow_it": [{"over_r²SCAN's_highest_eV": {"r²SCAN": -0.06, "HSE06": -0.06, "DD-PBE0": -0.06, "HISS": -0.09}, "imaginary_wavenumber_cm⁻¹": 118, "zero-point_change_eV": -0.02, "prefactor_THz": {"100 °C": 4.1, "250 °C": 3.9, "400 °C": 3.8}}], "rates": {"100 °C": {"prefactor_THz": 8.9, "log10_of_the_rate_per_second": {"r²SCAN": 8.8, "HSE06": 8.2, "DD-PBE0": 8.0, "HISS": 7.2, "HSE06, relaxed": 8.2}, "range_in_decades": 1.6}, "250 °C": {"prefactor_THz": 8.5, "log10_of_the_rate_per_second": {"r²SCAN": 9.9, "HSE06": 9.5, "DD-PBE0": 9.3, "HISS": 8.7, "HSE06, relaxed": 9.4}, "range_in_decades": 1.1}, "400 °C": {"prefactor_THz": 8.3, "log10_of_the_rate_per_second": {"r²SCAN": 10.4, "HSE06": 10.1, "DD-PBE0": 10.0, "HISS": 9.6, "HSE06, relaxed": 10.1}, "range_in_decades": 0.9}}, "notes": ["Its rates count the other saddle given too, while the barrier and the prefactor beside them are those of r²SCAN's highest alone. A height over it is from single points at both saddles, as the search left them, with spin tested only at a narrow gap. Relaxed HSE06 takes HSE06's."]}, {"hop": "the vacancy moves", "saddles_on_the_way": 4, "at_the_highest": "a rearrangement on the way", "film's_change": {"furthest_move": "O by 1.84 Å", "move_over_0.5_Å": "7 O, 5 Zn and 2 Ga", "bonds_broken": "2 In–O, 3 Ga–O and 5 Zn–O", "bonds_made": "3 In–O, 1 Ga–O and 4 Zn–O"}, "saddle": {"its_unstable_mode_moves_most": "O", "moving_O's_metals": "Zn at 1.84 Å (4 O), Zn at 1.85 Å (4 O), In at 2.00 Å (5 O)", "atoms_within_3.5_Å_of_the_moving_O_xyz": "O 0.00 0.00 0.00; Zn 1.24 -1.12 0.78; Zn -1.43 -0.37 -1.11; In -0.01 1.85 0.76; O 1.20 2.41 -0.98; O -1.59 -2.32 -0.73; O -2.86 0.80 -0.38; O 0.11 -2.14 2.13; Ga 1.70 1.27 -2.28; O 2.60 -0.31 -1.75; O 2.89 -0.22 1.33; O -1.79 1.83 2.04; In -1.84 -2.40 1.32; O 1.52 1.98 2.30; O 1.78 -2.92 0.15", "imaginary_wavenumber_cm⁻¹": 43}, "end": {"metals_about_the_emptied_site": "InGa2"}, "end_over_the_start_eV": {"r²SCAN": 0.33, "HSE06": 0.25, "DD-PBE0": 0.23, "HISS": 0.15, "HSE06, relaxed": 0.24}, "barrier_eV": {"r²SCAN": 0.51, "HSE06": 0.5, "DD-PBE0": 0.51, "HISS": 0.49}, "barrier's_range_across_methods": {"eV": 0.02, "percent_of_their_mean": 4}, "zero-point_change_eV": -0.01, "other_saddles_that_slow_it": [{"over_r²SCAN's_highest_eV": {"r²SCAN": -0.21, "HSE06": -0.17, "DD-PBE0": -0.15, "HISS": -0.07}, "imaginary_wavenumber_cm⁻¹": 71, "zero-point_change_eV": -0.02, "prefactor_THz": {"100 °C": 8.9, "250 °C": 8.5, "400 °C": 8.3}}], "rates": {"100 °C": {"prefactor_THz": 9.7, "log10_of_the_rate_per_second": {"r²SCAN": 6.1, "HSE06": 6.2, "DD-PBE0": 6.1, "HISS": 6.3}, "range_in_decades": 0.2}, "250 °C": {"prefactor_THz": 10.0, "log10_of_the_rate_per_second": {"r²SCAN": 8.1, "HSE06": 8.1, "DD-PBE0": 8.1, "HISS": 8.2}, "range_in_decades": 0.1}, "400 °C": {"prefactor_THz": 10.0, "log10_of_the_rate_per_second": {"r²SCAN": 9.2, "HSE06": 9.2, "DD-PBE0": 9.2, "HISS": 9.2}, "range_in_decades": 0.0}}, "notes": ["At the saddle, a run in relaxed HSE06 failed.", "Its rates count the other saddle given too, while the barrier and the prefactor beside them are those of r²SCAN's highest alone. A height over it is from single points at both saddles, as the search left them, with spin tested only at a narrow gap."]}, {"hop": "the vacancy moves", "saddles_on_the_way": 2, "at_the_highest": "a rearrangement on the way", "film's_change": {"furthest_move": "O by 1.62 Å", "move_over_0.5_Å": "7 O, 2 Ga, 2 Zn and 1 In", "bonds_broken": "4 In–O, 3 Ga–O and 4 Zn–O", "bonds_made": "2 In–O, 2 Ga–O and 2 Zn–O"}, "saddle": {"its_unstable_mode_moves_most": "O", "moving_O's_metals": "Ga at 1.80 Å (4 O), Zn at 1.87 Å (4 O)", "atoms_within_3.5_Å_of_the_moving_O_xyz": "O 0.00 0.00 0.00; Ga 1.19 1.03 0.88; Zn -1.39 -0.53 -1.13; Ga 1.74 -1.82 0.15; Zn -1.83 -0.52 1.73; O 2.38 -0.36 1.08; O -0.40 0.05 2.81; O 0.33 -2.94 -0.04; O 2.01 2.12 -0.49; O -2.85 -0.83 0.13; O -1.28 -2.16 -2.24", "imaginary_wavenumber_cm⁻¹": 130}, "end": {"metals_about_the_emptied_site": "InGaZn2"}, "end_over_the_start_eV": {"r²SCAN": 0.42, "HSE06": 0.35, "DD-PBE0": 0.32, "HISS": 0.2, "HSE06, relaxed": 0.33}, "barrier_eV": {"r²SCAN": 0.65, "HSE06": 0.71, "DD-PBE0": 0.71, "HISS": 0.72, "HSE06, relaxed": 0.65}, "barrier's_range_across_methods": {"eV": 0.07, "percent_of_their_mean": 10}, "zero-point_change_eV": 0.0, "rates": {"100 °C": {"prefactor_THz": 19.0, "log10_of_the_rate_per_second": {"r²SCAN": 4.5, "HSE06": 3.8, "DD-PBE0": 3.7, "HISS": 3.6, "HSE06, relaxed": 4.4}, "range_in_decades": 0.9}, "250 °C": {"prefactor_THz": 21.0, "log10_of_the_rate_per_second": {"r²SCAN": 7.0, "HSE06": 6.5, "DD-PBE0": 6.5, "HISS": 6.4, "HSE06, relaxed": 7.0}, "range_in_decades": 0.6}, "400 °C": {"prefactor_THz": 22.0, "log10_of_the_rate_per_second": {"r²SCAN": 8.5, "HSE06": 8.1, "DD-PBE0": 8.0, "HISS": 8.0, "HSE06, relaxed": 8.4}, "range_in_decades": 0.5}}}]}, {"charge": "0", "start": {"vacant_O_site_in_the_perfect_film": {"its_metals_(and_how_many_O_each_has)": "Ga at 1.90 Å (5 O), Zn at 1.98 Å (4 O), Zn at 2.05 Å (4 O), In at 2.19 Å (5 O)", "Bader_charge_e": -1.28, "electron's_potential_energy_over_the_mean_at_O_eV": -0.05}, "trapped_electrons": {"of_the_highest_filled_level": "Zn with 3 O has 15% (and gains 0.38 e), Ga with 4 O has 10% (and gains 0.34 e), In with 5 O has 10% (and gains 0.37 e)", "closest_of_those_metals": "Zn–In at 2.63 Å, against 2.85 in the perfect film"}}, "search": "14 relaxations at neighbouring places, 13 NEBs and 12 saddles", "ionising": "It can give electrons to the conduction band. In r²SCAN the lowest such way found has its top 0.06 eV over the start. That is only an upper bound, and has no rate, since the band lies well over its true edge at this k-point.", "hops": "None with a converged saddle and its electrons trapped all the way was found within about 3.5 eV, which doesn't show that there is none."}], "note_on_the_runs": "A run of rough relaxations has up to four, with the time of all and the steps of the longest.", "run_times": ["rough r²SCAN relaxations of a search, in our DFT code, 11 runs (167 atoms): 60 to 464 s each on 8 vCPUs (AMD EPYC).", "rough r²SCAN bands, with their saddles and descents, in our DFT code, 46 runs (167 atoms): 154 to 1,849 s each on 8 vCPUs (AMD EPYC, Intel Xeon).", "r²SCAN saddle search and single point, in our DFT code, 4 runs (167 atoms): 261 to 437 s each on 8 vCPUs (AMD EPYC).", "single points in HSE06, DD-PBE0, HISS, with the search for lower states, in our DFT code, 2 runs (167 atoms): 46 to 53 s each on one H100.", "HSE06 saddle search and single point, in our DFT code (167 atoms): 33 s on one H100.", "r²SCAN relaxation and single point, in our DFT code, 3 runs (167 atoms): 217 to 260 s each on 8 vCPUs (AMD EPYC).", "single points in HSE06, DD-PBE0, HISS, with the search for lower states, in our DFT code, 4 runs (167 atoms): 37 to 50 s each on one H200.", "HSE06 relaxation and single point, in our DFT code, 3 runs (167 atoms): 20 to 31 s each on one H200.", "the whole cell's rough r²SCAN force constants, by finite differences, in our DFT code, 2 runs (167 atoms): 167 to 201 s each on one H200.", "the whole cell's rough r²SCAN force constants, by finite differences, in our DFT code, 3 runs (167 atoms): 180 to 236 s each on one H100.", "HSE06 saddle search and single point, in our DFT code (167 atoms): 72 s on one H200.", "single points in r²SCAN, HSE06, DD-PBE0, HISS, with the search for lower states, in our DFT code, 3 runs (167 atoms): 40 to 49 s each on one H100."]}